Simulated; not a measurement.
{"formula": "V2SiTe4", "space_group": "P2_1/c", "property": "Bader charges", "method": {"name": "r²SCAN+rVV10, with Bader's analysis of the density", "program": "our DFT code", "known_error": "In our tests on over 100 crystals, our DFT code's and VASP's mean charges of an element differed by 0.01 e in the median, and by about 0.3 e at most, in perchlorates, where our DFT code's match a calculation with all the electrons."}, "notes": ["A Bader charge is not an oxidation state: in a salt it's usually smaller, and in an alloy it also counts how the atoms share the space.", "Our own script averages the atoms' charges, and gives any maximum of the density on a bond between two like atoms of a non-metal or metalloid to those atoms.", "The values leave out spin–orbit coupling.", "The remaining notes are on the crystal's structure and ground state.", "Without a U, the gap in r²SCAN+rVV10 of a compound with moments on an open d shell can be several times too narrow.", "r²SCAN+rVV10 can choose the wrong magnetic order, or give one to a crystal that really has none."], "structure": {"cell": {"a": 6.24, "b": 7.646, "c": 14.898, "beta": 106.96}, "sites": [["V", "4e", 0.1486, 0.0343, 0.2498], ["V", "4e", 0.3517, 0.7156, 0.2501], ["Si", "4e", 0.2499, 0.1251, 0.7503], ["Te", "4e", 0.0614, 0.2394, 0.8774], ["Te", "4e", 0.1155, 0.7378, 0.8772], ["Te", "4e", 0.3846, 0.5118, 0.6226], ["Te", "4e", 0.4379, 0.0115, 0.6229]], "relaxed_in": "r²SCAN+rVV10", "starting_structure": "a guess, made by putting other elements into another crystal's structure, and relaxing or resizing it with learned potentials"}, "values": {"mean_charges_e": {"V": 1.04, "Si": 0.05, "Te": -0.53}, "mean_basin_volumes_Å3": {"V": 10.9, "Si": 15.5, "Te": 33.2}}, "ground_state": {"method": "r²SCAN+rVV10", "program": "our DFT code", "energy_above_hull_meV_per_atom": 67, "magnetic_order": "ferrimagnetic"}, "notes_on_the_results": {"notes": ["The remaining notes are on the crystal's structure and ground state.", "Its opposed V moments are equal, as in an antiferromagnet, and it counts as ferrimagnetic only because no symmetry relates their sites."]}, "run_times": {"this_property": ["Our DFT code, r²SCAN+rVV10 single point with Bader charges (28 atoms, 60 k-points, spin-polarised): 2.2 min on 16 vCPUs (AMD EPYC)."]}}